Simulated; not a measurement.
{"material": "Fm-3m HfN(100) on P2₁3 FeSi(100)", "family": "metals on semiconductors and insulators", "design": {"substrate": "FeSi", "film": "HfN", "fit": 1}, "method": "One abrupt interface between two stoichiometric slabs in vacuum, at 0 K, with the film strained to the substrate. Indices are on the axes of each space group's standard setting. Each crystal was relaxed beforehand in r²SCAN+rVV10 in VASP. The learned potential PET-MAD ranked its faces and endings, and with D3 chose the arrangement, and but for magnetic metals and some other magnets set the film's thinning and inner displacements and each slab's far face, which DFT holds as they are. r²SCAN+rVV10 in our DFT code (PAW, 480 eV, dipole correction) relaxed up to 6 Å on each side of the interface, and the same atoms of each slab alone, for up to three pairs of endings. The values are those of the pair with the highest work of separation less the cost of its two cuts, which is the potential's less what the bare slabs gain in DFT. Band edges are those of the unstrained bulk crystals in HSE06, plus any spin–orbit shift from r²SCAN in VASP, lined up by the atoms' potentials in each slab's middle, and followed to the interface along any field there.", "check_against_measurements": {"summary": "The barriers were compared with published measurements on 249 pairs, whatever face was measured and with a pair's two barriers related by its measured gap, and were 0.45 eV off for electrons and 0.53 for holes (root mean square), with the largest misses on wide gaps. Their differences between two substrates under one metal beat predicting none, though for electrons only narrowly without the gaps of over 5 eV, but those between two metals on one substrate didn't: they were 0.44 eV off against 0.38, though 70% of those measured at 0.2 eV or more had the right sign. The works were compared with those of 62 pairs, mostly from liquid drops on ceramics or glass and then raised by 28% (the median by which the solid metals' calculated surface energies exceed their liquids' measured surface tensions), and were 0.76 J/m² too high on average, most of all on nitrides, SiC and diamond, and their differences were worse than predicting none (1.04 against 0.54 J/m²). The dipole is unchecked. Where two metals' barriers were calculated to differ by 0.65 eV or more, the measured difference was typically a third of that, so a ranking of metals is the calculation's, and may not hold in real contacts. The 25 electron barriers that were calculated at 0.6 eV or less, with 1.5 eV or more for holes, were 0.5 eV too low on average. About a fifth of the library was added after this comparison: most of its magnets, ordered alloys and semimetals, every crystal of over 24 atoms, and those with Pr, Nd or a noble gas. Eleven electron barriers with those metals, seven of them Cr's, were then 0.77 eV off, or 0.43 without Cr on BN, which was 2.2 eV too low. Three more were stopped unfinished.", "properties": {"electron barrier": {"bar": "missed, with an error in a change of substrate of 0.63 eV, against a bar of 0.40 and 1.31 for predicting no change", "least_change_taken_as_resolved": "0.65 eV"}, "hole barrier": {"bar": "missed, with an error in a change of substrate of 0.80 eV, against a bar of 0.40 and 1.71 for predicting no change", "least_change_taken_as_resolved": "0.8 eV"}}, "failed": {"a barrier's change between two metals on one substrate": "an error of 0.44 eV, against a bar of 0.40 and 0.38 for predicting no change", "work of separation": "an error in a change of 1.04 J/m², against a bar of 0.45 and 0.54 for predicting no change"}}, "known_limit": "Against measurements of liquid metals on crystals with a gap, this method's works of separation did worse than predicting no change. They are those of ideal, clean faces, and can be many times the measured ones, above all on diamond, SiC and nitrides.", "warnings": ["FeSi is taken to have no magnetic order, and so has no spin here, whether or not r²SCAN would give it a moment.", "Nothing tests how far the two crystals would react in time, or whether this interface could be grown. Other faces, endings or oxygen contents can give very different values."], "caution": "Some of these results are doubtful; see the notes after them.", "substrate": {"formula": "FeSi", "space_group": "P2_13", "lattice_lengths_A": [4.399, 4.399, 4.399], "face": "(100)", "cells_in_the_ending": 1, "outer_planes_before_relaxing": "FeSi, FeSi at 0.9 Å, FeSi at 2.2 Å", "on_the_relaxed_bare_face": "each element's outermost atom lies at a depth of 0.0 Å for Si and 0.0 Å for Fe", "hse06_gap_eV": 1.46, "r2scan_rvv10_gap_without_spin_orbit_coupling_eV": 0.33, "spin_orbit_coupling_included": false, "bare_ionisation_energy_eV": 5.31, "bare_electron_affinity_eV": 3.85}, "film": {"formula": "HfN", "space_group": "Fm-3m", "lattice_lengths_A": [4.514, 4.514, 4.514], "face": "(100)", "cells_in_the_ending": 1, "outer_planes_before_relaxing": "HfN, HfN at 2.3 Å", "on_the_relaxed_bare_face": "each element's outermost atom lies at a depth of 0.0 Å for N and 0.1 Å for Hf", "note": "The lattice lengths are the unstrained crystal's, and the bare levels the strained film's.", "bare_work_function_eV": 2.89}, "fit": "2 cells of HfN(100) on 1 of FeSi(100), with [010] along [010], in 19.3 Å² and 68 atoms; the film is strained by −2.6% and −2.6% in the plane and +1.0% along its normal", "values": {"electron_barrier_eV": 0.79, "hole_barrier_eV": 0.67, "work_of_separation_J_per_m2": 4.36, "shortest_distance_across_A": 2.06, "interface_dipole_eV": -1.75}, "standard_errors": {}, "definitions": {"electron_barrier_eV": "The substrate's conduction edge less the Fermi level.", "hole_barrier_eV": "The Fermi level less the substrate's valence edge.", "work_of_separation_J_per_m2": "The energy to part the interface into two relaxed slabs, with the film still strained.", "shortest_distance_across_A": "The shortest distance between an atom of the substrate and one of the film.", "interface_dipole_eV": "How far joining raises the film's levels against the substrate's, from where a common vacuum level puts them."}, "search": ["the learned potential PET-MAD, with D3's dispersion, relaxed 32 placings, and has a work of separation of 3.97 J/m² for this one", "FeSi ends, before relaxing and in one cell of its face, in FeSi, FeSi at 0.9 Å, FeSi at 2.2 Å", "HfN ends, before relaxing and in one cell of its face, in HfN, HfN at 2.3 Å"], "other_endings": [], "bonding": "shortest distance across 2.06 Å (N–Fe, the film's atom first); contacts within 1.17 times their covalent radii and 0.7 Å of both atoms' shortest: N–Fe 5.2 per nm² at 2.06 Å, Hf–Fe 10.3 per nm² at 2.62–3.16 Å, Hf–Si 15.5 per nm² at 2.64–3.20 Å", "structure": {"cell_A": [[4.399, 0.0, 0.0], [0.0, 4.399, 0.0], [0.0, 0.0, 50.4]], "symbols": "Fe Si Si Fe Fe Si Si Fe Fe Si Si Fe Fe Si Si Fe Fe Si Si Fe Fe Si Si Fe Fe Si Si Fe Fe Si Si Fe Fe Si Si Fe Fe Si Si Fe Fe Si Si Fe Hf N Hf N Hf N Hf N Hf N Hf N Hf N Hf N Hf N Hf N Hf N Hf N", "substrate_atoms": 44, "positions_from_the_learned_potential_A": [[1.69, 2.61, 6.99], [3.88, 1.78, 6.96], [1.8, 0.4, 7.62], [3.94, 3.94, 7.84], [0.48, 1.69, 9.07], [2.6, 2.6, 9.1], [0.4, 3.99, 9.93], [2.69, 0.49, 10.02], [1.71, 2.69, 11.22], [3.99, 1.8, 11.32], [1.8, 0.4, 12.11], [3.9, 3.9, 12.21], [0.5, 1.7, 13.41], [2.6, 2.6, 13.51], [0.4, 4.0, 14.31], [2.7, 0.5, 14.41], [1.7, 2.7, 15.61], [4.0, 1.8, 15.71], [1.8, 0.4, 16.51], [3.9, 3.9, 16.61], [0.5, 1.7, 17.81], [2.6, 2.6, 17.91], [0.4, 4.0, 18.71], [2.7, 0.5, 18.81], [1.7, 2.7, 20.01], [4.0, 1.8, 20.11], [1.8, 0.4, 20.91], [3.9, 3.9, 21.0], [0.5, 1.7, 22.21], [2.6, 2.6, 22.31], [0.4, 4.0, 23.11], [2.7, 0.5, 23.2], [1.7, 2.7, 24.41], [4.0, 1.8, 24.51], [1.79, 0.41, 25.3], [3.9, 3.9, 25.39], [0.5, 1.7, 26.61], [2.6, 2.61, 26.69], [0.39, 3.97, 27.49], [2.71, 0.5, 27.56], [1.69, 2.68, 28.81], [3.97, 1.82, 28.93], [1.65, 0.51, 29.52], [3.81, 3.95, 29.92], [3.71, 3.63, 43.21], [3.71, 1.43, 43.44], [3.71, 1.43, 41.04], [3.71, 3.63, 41.04], [3.71, 3.63, 38.76], [3.71, 1.43, 38.76], [3.71, 1.43, 36.48], [3.71, 3.63, 36.5], [3.71, 3.63, 34.23], [3.71, 1.43, 34.12], [3.69, 1.44, 31.69], [3.72, 3.63, 31.97], [1.52, 1.43, 43.21], [1.52, 3.63, 43.44], [1.51, 3.63, 41.04], [1.51, 1.43, 41.04], [1.51, 1.43, 38.76], [1.51, 3.63, 38.76], [1.51, 3.63, 36.47], [1.51, 1.43, 36.53], [1.51, 1.43, 34.25], [1.51, 3.63, 34.13], [1.51, 3.6, 31.8], [1.5, 1.44, 32.1]], "relaxed_positions_A": [[1.69, 2.61, 6.99], [3.88, 1.78, 6.96], [1.8, 0.4, 7.62], [3.94, 3.94, 7.84], [0.48, 1.69, 9.07], [2.6, 2.6, 9.1], [0.4, 3.99, 9.93], [2.69, 0.49, 10.02], [1.71, 2.69, 11.22], [3.99, 1.8, 11.32], [1.8, 0.4, 12.11], [3.9, 3.9, 12.21], [0.5, 1.7, 13.41], [2.6, 2.6, 13.51], [0.4, 4.0, 14.31], [2.7, 0.5, 14.41], [1.7, 2.7, 15.61], [4.0, 1.8, 15.71], [1.8, 0.4, 16.51], [3.9, 3.9, 16.61], [0.5, 1.7, 17.81], [2.6, 2.6, 17.91], [0.4, 4.0, 18.71], [2.7, 0.5, 18.81], [1.7, 2.7, 20.01], [4.0, 1.8, 20.11], [1.8, 0.4, 20.91], [3.9, 3.9, 21.0], [0.5, 1.7, 22.21], [2.6, 2.6, 22.31], [0.4, 4.0, 23.11], [2.7, 0.5, 23.2], [1.7, 2.7, 24.41], [4.0, 1.8, 24.51], [1.8, 0.4, 25.3], [3.9, 3.9, 25.4], [0.49, 1.7, 26.61], [2.59, 2.61, 26.71], [0.4, 3.97, 27.49], [2.71, 0.5, 27.57], [1.67, 2.66, 28.82], [3.95, 1.8, 28.97], [1.65, 0.5, 29.51], [3.8, 3.94, 29.98], [3.73, 3.65, 43.29], [3.73, 1.45, 43.52], [3.73, 1.45, 41.11], [3.73, 3.65, 41.12], [3.73, 3.65, 38.84], [3.73, 1.45, 38.84], [3.73, 1.45, 36.52], [3.73, 3.65, 36.61], [3.74, 3.66, 34.27], [3.73, 1.45, 34.15], [3.72, 1.47, 31.75], [3.74, 3.65, 32.02], [1.54, 1.45, 43.29], [1.54, 3.65, 43.52], [1.53, 3.65, 41.11], [1.53, 1.45, 41.12], [1.53, 1.45, 38.84], [1.53, 3.65, 38.84], [1.53, 3.65, 36.51], [1.53, 1.45, 36.63], [1.54, 1.46, 34.3], [1.54, 3.66, 34.17], [1.54, 3.63, 31.82], [1.53, 1.47, 32.14]], "largest_force_eV_per_A": 0.059}, "notes_on_the_results": {"warnings": ["Alone, the slab of FeSi has states deep in its gap, as a face that isn't fully reconstructed does. Its bare levels, the dipole and the work may therefore be far from a real surface's, and so may the line-up where the crystals hardly bond."]}, "run_times": ["structure search with the learned potential PET-MAD and D3 (68 atoms): 155 s on 16 vCPUs (AMD EPYC).", "r²SCAN+rVV10 potentials and edges of a bulk crystal in our DFT code (8 atoms): 6 s on 16 vCPUs (AMD EPYC).", "HSE06 band edges of a bulk crystal in our DFT code (8 atoms): 10 s on 16 vCPUs (AMD EPYC).", "r²SCAN+rVV10 relaxation of a slab in our DFT code, 2 runs (44 to 68 atoms): 55 to 324 s each on 16 vCPUs (AMD EPYC, Intel Xeon).", "r²SCAN+rVV10 single point of a slab in our DFT code, 2 runs (44 to 68 atoms): 60 to 223 s each on 16 vCPUs (AMD EPYC, Intel Xeon).", "r²SCAN+rVV10 relaxation of a slab in our DFT code (24 atoms): 305 s on 16 vCPUs (Intel Xeon).", "r²SCAN+rVV10 single point of a slab in our DFT code (24 atoms): 90 s on 16 vCPUs (Intel Xeon)."]}